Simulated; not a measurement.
{"series": "Adsorption of the chlorosilanes on Ge(111), with one Cl on each top Ge atom", "what_changes": "the number of Cl", "about": "These values are gathered from the members' own records, and the series may have further members that aren't given here. A pair of members is compared in the methods that have both. The methods disagree on it if two put it in opposite orders, each by more than any stated margin, and it's otherwise too close to tell if one is within that margin. Signs are counted likewise. A percentage is null where the mean size is within the margin. Agreement between methods doesn't show that they're right.", "quantities": [{"quantity": "adsorption energy, in eV", "methods_and_checks": ["Plane-wave PAW DFT, with one adsorbate in a periodic slab's cell. A learned potential proposed the poses, r²SCAN+rVV10 relaxed the best, and the other functionals took its lowest structure, which they relaxed again on metals and left as it was elsewhere, so another form may be lower in them. Each value is for the lowest structure found in which the adsorbate stays whole, counted from the clean slab and the free adsorbate, and is negative for binding. A member that reacted in every start, or in effect in its lowest structure, is missing. Reactions weren't searched for and no barrier was calculated, so a member with no remark on a lower product may be only metastable too. Members can also differ in their cell, as each one's coverage shows, and unlike surfaces in their slab's thickness and in how fully they're ended."], "members": [{"member": "SiH4", "note": "0.8 per nm²; no bond to the surface; its class is unchecked against measurements", "r²SCAN+rVV10": -0.14, "rev-vdW-DF2": -0.14, "RPBE-D3": -0.15, "HSE06-D3": -0.18, "ωB97M-V": -0.15}, {"member": "SiH2Cl2", "note": "0.8 per nm²; no bond to the surface; its class is unchecked against measurements", "r²SCAN+rVV10": -0.24, "rev-vdW-DF2": -0.23, "RPBE-D3": -0.23, "HSE06-D3": -0.3, "ωB97M-V": -0.27}, {"member": "SiCl4", "note": "0.8 per nm²; no bond to the surface; its class is unchecked against measurements", "r²SCAN+rVV10": -0.29, "rev-vdW-DF2": -0.27, "RPBE-D3": -0.26, "HSE06-D3": -0.36, "ωB97M-V": -0.33}], "agreement": {"margin": 0.05, "all methods": {"on_each_member's_sign": {"agree": 3, "disagree": 0}, "on_each_pair's_order": {"agree": 2, "disagree": 0, "too_close_to_tell": 1}}, "rev-vdW-DF2 against r²SCAN+rVV10": {"on_each_member's_sign": {"agree": 3, "disagree": 0}, "on_each_pair's_order": {"agree": 2, "disagree": 0, "too_close_to_tell": 1}, "mean_difference": 0.01, "mean_absolute_difference_as_percent_of_the_mean_size": 4.5, "mean_absolute_difference_in_changes_between_members_as_percent_of_their_mean_size": 13.3}, "RPBE-D3 against r²SCAN+rVV10": {"on_each_member's_sign": {"agree": 3, "disagree": 0}, "on_each_pair's_order": {"agree": 2, "disagree": 0, "too_close_to_tell": 1}, "mean_difference": 0.01, "mean_absolute_difference_as_percent_of_the_mean_size": 7.5, "mean_absolute_difference_in_changes_between_members_as_percent_of_their_mean_size": 26.7}, "HSE06-D3 against r²SCAN+rVV10": {"on_each_member's_sign": {"agree": 3, "disagree": 0}, "on_each_pair's_order": {"agree": 2, "disagree": 0, "too_close_to_tell": 1}, "mean_difference": -0.0567, "mean_absolute_difference_as_percent_of_the_mean_size": 25.4, "mean_absolute_difference_in_changes_between_members_as_percent_of_their_mean_size": 20.0}, "ωB97M-V against r²SCAN+rVV10": {"on_each_member's_sign": {"agree": 3, "disagree": 0}, "on_each_pair's_order": {"agree": 2, "disagree": 0, "too_close_to_tell": 1}, "mean_difference": -0.0267, "mean_absolute_difference_as_percent_of_the_mean_size": 11.9, "mean_absolute_difference_in_changes_between_members_as_percent_of_their_mean_size": 20.0}}}]}